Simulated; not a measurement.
{"formula": "Gd2Sc2Ge2C", "space_group": "I4/mmm", "property": "orbital make-up of the electronic states", "method": {"name": "r²SCAN, with Löwdin's projections of the states", "program": "our DFT code", "known_error": "In our tests on 61 crystals, our DFT code and VASP agreed within 0.05 eV on a centre and 1 point on a share nine times in ten, but another choice of orbitals often changes a share by 10 to 60% of itself, and typically moves a centre by 0.1 eV, or by 0.3 for an early metal's d and 0.7 for a metal's p."}, "notes": ["Our DFT code projects the states on free atoms' orbitals, made orthogonal by Löwdin's method, and our own script averages over energy, so counts and shares are approximate.", "A shell's centre is the mean energy of the middle 80% of its filled states, over all its element's atoms, and its marks are the means around their 10% and 90% points. Its count includes its share of the bonds, so a formally empty shell has one too.", "r²SCAN puts Gd's filled 4f states about 3 eV too high, and its empty ones too low.", "Energies are from the Fermi level, and states are counted down to −12 eV, or −17 for Gd 5d, Sc 3d, Ge 4s, Ge 4p and C 2p. A shell may have gaps between its marks, so its centre is a mean and needn't be a level. Weight in a distant band can pull a mark far out, and the centre too.", "Densities of states are of both spins, and are converged to about 5%, except beside narrow peaks and in dips. Those at the Fermi level are averaged over about 0.1 eV, so beside a steep edge they take in its tail.", "The rest of the states lies in shells that aren't named, such as most elements' outer s, or in no orbital, as between the atoms. Most metals' empty p shells aren't projected on, so their neighbours' counts and shares take in part of that weight.", "The d shells of Gd and Sc are wide enough to take in part of the neighbours' states, so their weight in the filled states and at the Fermi level can be too high.", "These states are calculated without spin–orbit coupling, which would split Gd 4f.", "The remaining notes are on the crystal's structure and ground state.", "r²SCAN can choose the wrong magnetic order in a metal."], "structure": {"cell": {"a": 4.408, "c": 15.229}, "sites": [["Gd", "4e", 0, 0, 0.1653], ["Sc", "4c", 0, 0.5, 0], ["Ge", "4e", 0, 0, 0.3683], ["C", "2a", 0, 0, 0]], "relaxed_in": "r²SCAN", "starting_structure": "a guess, made by putting other elements into another crystal's structure, and relaxing or resizing it with learned potentials"}, "values": {"filled_shells": {"Gd 5d": {"electrons_per_atom": 1.9, "centre_eV": null, "lower_mark_eV": null, "upper_mark_eV": -1.0}, "Gd 4f": {"electrons_per_atom": 7.0, "centre_eV": -5.6, "lower_mark_eV": -5.6, "upper_mark_eV": -5.6}, "Sc 3d": {"electrons_per_atom": 1.7, "centre_eV": null, "lower_mark_eV": null, "upper_mark_eV": -1.1}, "Ge 4s": {"electrons_per_atom": 1.4, "centre_eV": -8.34, "lower_mark_eV": -8.7, "upper_mark_eV": -7.2}, "Ge 4p": {"electrons_per_atom": 3.3, "centre_eV": -2.05, "lower_mark_eV": -3.6, "upper_mark_eV": -1.2}, "C 2p": {"electrons_per_atom": 3.4, "centre_eV": -2.59, "lower_mark_eV": -3.9, "upper_mark_eV": -1.6}}, "states_at_the_fermi_level_per_eV_per_atom": 0.069, "mean_states_per_eV_per_atom_in_ranges_from_the_fermi_level": {"−1.5 to 0 eV": 0.33, "−0.3 to 0 eV": 0.059, "0 to 0.3 eV": 0.3, "0 to 1.5 eV": 1.11}, "shares_at_the_fermi_level_percent": {"Gd 5d": 55, "Sc 3d": 25, "Ge 4p": 9, "C 2p": 4, "Gd 4f": 3, "the rest": 3}, "states_at_the_fermi_level_per_eV_per_atom_of_its_element": {"Gd 5d": 0.13, "Gd 4f": 0.007, "Sc 3d": 0.061, "Ge 4s": 0.001, "Ge 4p": 0.022, "C 2p": 0.017}}, "ground_state": {"method": "r²SCAN", "program": "our DFT code", "energy_above_hull_meV_per_atom": 0, "magnetic_order": "antiferromagnetic"}, "notes_on_the_results": {"notes": ["Part of Gd 5d lies far down, among the s bands, which pull its lower mark down to −7.7 eV, and can pull its centre too, which comes out at −2.57 eV, so neither is given as a value.", "Part of Sc 3d lies far down, among the s bands, which pull its lower mark down to −7.3 eV, and can pull its centre too, which comes out at −2.51 eV, so neither is given as a value.", "Within 1.5 eV of the Fermi level the density of states, per eV and atom and averaged over about 0.1 eV, is highest (5.88) at the upper end of that range. Within 1.5 eV of the Fermi level it is lowest (0.051) at −0.05 eV."]}, "run_times": {"this_property": ["Our DFT code, r²SCAN single point with density of states (14 atoms, 405 k-points, 2,048-point k-mesh for the density of states, spin-polarised): 93 s on 16 vCPUs (AMD EPYC)."]}}